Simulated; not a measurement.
{"formula": "Rb3AsO3", "space_group": "P2_13", "property": "orbital make-up of the electronic states", "method": {"name": "r²SCAN, with Löwdin's projections of the states", "program": "our DFT code", "known_error": "In our tests on 61 crystals, our DFT code and VASP agreed within 0.05 eV on a centre and 1 point on a share nine times in ten, but another choice of orbitals often changes a share by 10 to 60% of itself, and typically moves a centre by 0.1 eV, or by 0.3 for an early metal's d and 0.7 for a metal's p."}, "notes": ["Our DFT code projects the states on free atoms' orbitals, made orthogonal by Löwdin's method, and our own script averages over energy, so counts and shares are approximate.", "A shell's centre is the mean energy of the middle 80% of its filled states, over all its element's atoms, and its marks are the means around their 10% and 90% points. Its count includes its share of the bonds, so a formally empty shell has one too.", "What a shell has below the lowest energy that is counted, as in the 2s bands of N, O and F, is left out, so its count can be short.", "Energies are from the valence-band top, and states are counted down to −12 eV, or −17 for Rb 4p and As 4s. A shell may have gaps between its marks, so its centre is a mean and needn't be a level. Weight in a distant band can pull a mark far out, and the centre too.", "The shares of the highest filled and the lowest empty state are means over any states that are degenerate with them. Those within 0.3 eV can differ, since a flatter band nearby can outweigh that state.", "These states are calculated without spin–orbit coupling, which would split Rb 4p.", "The remaining notes are on the crystal's structure and ground state.", "The gap in r²SCAN is typically 20 to 30% too narrow, by our tests."], "caution": "Some of these results are doubtful; see the notes after them.", "structure": {"cell": {"a": 8.549}, "sites": [["Rb", "4a", 0.0231, 0.0231, 0.0231], ["Rb", "4a", 0.2759, 0.2759, 0.2759], ["Rb", "4a", 0.7811, 0.7811, 0.7811], ["As", "4a", 0.5022, 0.5022, 0.5022], ["O", "12b", 0.0053, 0.2, 0.4561]], "relaxed_in": "r²SCAN", "starting_structure": "a guess, made by putting other elements into another crystal's structure, and relaxing or resizing it with learned potentials"}, "values": {"filled_shells": {"Rb 4p": {"electrons_per_atom": 6.0, "centre_eV": -10.53, "lower_mark_eV": -11.3, "upper_mark_eV": -10.0}, "As 4s": {"electrons_per_atom": 1.1, "centre_eV": -7.08, "lower_mark_eV": -8.5, "upper_mark_eV": -0.1}, "As 4p": {"electrons_per_atom": 1.9, "centre_eV": -3.35, "lower_mark_eV": -4.5, "upper_mark_eV": -0.1}, "O 2p": {"electrons_per_atom": 5.2, "centre_eV": -2.1, "lower_mark_eV": -4.9, "upper_mark_eV": -0.6}}, "shares_within_0.3_eV_of_the_valence_band_top_percent": {"O 2p": 61, "As 4p": 17, "As 4s": 10, "the rest": 12}, "shares_within_0.3_eV_of_the_conduction_band_bottom_percent": {"As 4p": 18, "O 2p": 12, "As 4s": 2, "the rest": 68}, "shares_of_the_highest_filled_state_percent": {"O 2p": 60, "As 4p": 18, "As 4s": 10, "the rest": 12}, "shares_of_the_lowest_empty_state_percent": {"As 4p": 16, "O 2p": 11, "As 4s": 1, "the rest": 72}}, "ground_state": {"method": "r²SCAN", "program": "our DFT code", "energy_above_hull_meV_per_atom": 0, "magnetic_order": "none"}, "notes_on_the_results": {"notes": ["The highest energy at which Rb 4p holds most of the states is −10.01 eV, and the next band begins 1.70 eV above that.", "The rest of the states lies in shells that aren't named, such as most elements' outer s, or in no orbital, as between the atoms. At the conduction-band bottom it is so large that the named shells are a poor description. Most metals' empty p shells aren't projected on, so their neighbours' counts and shares take in part of that weight."]}, "run_times": {"this_property": ["Our DFT code, r²SCAN single point with density of states (28 atoms, 3×3×3 k-mesh, 7×7×7 k-mesh for the density of states): 75 s on 16 vCPUs (Intel Xeon)."]}}